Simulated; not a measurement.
{"material": "Pm-3m ScAl₃(100) on R-3m CaCN₂(01-12)", "family": "metals on semiconductors and insulators", "design": {"substrate": "CaCN2", "film": "ScAl3", "fit": 1}, "method": "One abrupt interface between two stoichiometric slabs in vacuum, at 0 K, with the film strained to the substrate. Indices are on the axes of each space group's standard setting. Each crystal was relaxed beforehand in r²SCAN+rVV10 in VASP. The learned potential PET-MAD ranked its faces and endings, and with D3 chose the arrangement, and but for magnetic metals and some other magnets set the film's thinning and inner displacements and each slab's far face, which DFT holds as they are. r²SCAN+rVV10 in our DFT code (PAW, 480 eV, dipole correction) relaxed up to 6 Å on each side of the interface, and the same atoms of each slab alone, for up to three pairs of endings. The values are those of the pair with the highest work of separation less the cost of its two cuts, which is the potential's less what the bare slabs gain in DFT. Band edges are those of the unstrained bulk crystals in HSE06, plus any spin–orbit shift from r²SCAN in VASP, lined up by the atoms' potentials in each slab's middle, and followed to the interface along any field there.", "check_against_measurements": {"summary": "The barriers were compared with published measurements on 249 pairs, whatever face was measured and with a pair's two barriers related by its measured gap, and were 0.45 eV off for electrons and 0.53 for holes (root mean square), with the largest misses on wide gaps. Their differences between two substrates under one metal beat predicting none, though for electrons only narrowly without the gaps of over 5 eV, but those between two metals on one substrate didn't: they were 0.44 eV off against 0.38, though 70% of those measured at 0.2 eV or more had the right sign. The works were compared with those of 62 pairs, mostly from liquid drops on ceramics or glass and then raised by 28% (the median by which the solid metals' calculated surface energies exceed their liquids' measured surface tensions), and were 0.76 J/m² too high on average, most of all on nitrides, SiC and diamond, and their differences were worse than predicting none (1.04 against 0.54 J/m²). The dipole is unchecked. Where two metals' barriers were calculated to differ by 0.65 eV or more, the measured difference was typically a third of that, so a ranking of metals is the calculation's, and may not hold in real contacts. The 25 electron barriers that were calculated at 0.6 eV or less, with 1.5 eV or more for holes, were 0.5 eV too low on average. About a fifth of the library was added after this comparison: most of its magnets, ordered alloys and semimetals, every crystal of over 24 atoms, and those with Pr, Nd or a noble gas. Eleven electron barriers with those metals, seven of them Cr's, were then 0.77 eV off, or 0.43 without Cr on BN, which was 2.2 eV too low. Three more were stopped unfinished.", "properties": {"electron barrier": {"bar": "missed, with an error in a change of substrate of 0.63 eV, against a bar of 0.40 and 1.31 for predicting no change", "least_change_taken_as_resolved": "0.65 eV"}, "hole barrier": {"bar": "missed, with an error in a change of substrate of 0.80 eV, against a bar of 0.40 and 1.71 for predicting no change", "least_change_taken_as_resolved": "0.8 eV"}}, "failed": {"a barrier's change between two metals on one substrate": "an error of 0.44 eV, against a bar of 0.40 and 0.38 for predicting no change", "work of separation": "an error in a change of 1.04 J/m², against a bar of 0.45 and 0.54 for predicting no change"}}, "known_limit": "Against measurements of liquid metals on crystals with a gap, this method's works of separation did worse than predicting no change. They are those of ideal, clean faces, and can be many times the measured ones, above all on diamond, SiC and nitrides. Our DFT code often warns that a k-mesh, which is shifted off Γ, lacks the crystal's symmetry. For 107 bulk crystals with that warning, the HSE06 gaps were within 0.1 eV of VASP's. Its effect on the slabs is untested.", "warnings": ["Nothing tests how far the two crystals would react in time, or whether this interface could be grown. Other faces, endings or oxygen contents can give very different values."], "caution": "Some of these results are doubtful; see the notes after them.", "substrate": {"formula": "CaCN2", "space_group": "R-3m", "lattice_lengths_A": [3.667, 3.667, 14.834], "face": "(01-12)", "cells_in_the_ending": 1, "outer_planes_before_relaxing": "N, CaC at 0.5 Å, N at 1.0 Å, N at 2.9 Å", "on_the_relaxed_bare_face": "each element's outermost atom lies at a depth of 0.0 Å for N, 0.4 Å for C and 0.4 Å for Ca", "hse06_gap_eV": 4.85, "r2scan_rvv10_gap_without_spin_orbit_coupling_eV": 3.92, "spin_orbit_coupling_included": false, "bare_ionisation_energy_eV": 5.4, "bare_electron_affinity_eV": 0.55}, "film": {"formula": "ScAl3", "space_group": "Pm-3m", "lattice_lengths_A": [4.079, 4.079, 4.079], "face": "(100)", "cells_in_the_ending": 1, "outer_planes_before_relaxing": "ScAl, Al₂ at 2.0 Å", "on_the_relaxed_bare_face": "each element's outermost atom lies at a depth of 0.0 Å for Sc and 0.1 Å for Al", "note": "The lattice lengths are the unstrained crystal's, and the bare levels the strained film's.", "bare_work_function_eV": 3.74}, "fit": "6 cells of ScAl₃(100) on 5 of CaCN₂(01-12), with [012] along [4-3-11], in 98.6 Å² and 212 atoms; the film is strained by +0.5% and −1.7% in the plane and +0.6% along its normal", "values": {"electron_barrier_eV": 1.56, "hole_barrier_eV": 3.29, "work_of_separation_J_per_m2": 0.72, "shortest_distance_across_A": 2.22, "interface_dipole_eV": 1.63}, "standard_errors": {}, "definitions": {"electron_barrier_eV": "The substrate's conduction edge less the Fermi level.", "hole_barrier_eV": "The Fermi level less the substrate's valence edge.", "work_of_separation_J_per_m2": "The energy to part the interface into two relaxed slabs, with the film still strained.", "shortest_distance_across_A": "The shortest distance between an atom of the substrate and one of the film.", "interface_dipole_eV": "How far joining raises the film's levels against the substrate's, from where a common vacuum level puts them."}, "search": ["the learned potential PET-MAD, with D3's dispersion, relaxed 32 placings of 2 pairs of endings, and has a work of separation of 0.87 J/m² for this one", "CaCN₂ ends, before relaxing and in one cell of its face, in N, CaC at 0.5 Å, N at 1.0 Å, N at 2.9 Å", "ScAl₃ ends, before relaxing and in one cell of its face, in ScAl, Al₂ at 2.0 Å"], "other_endings": ["in the same DFT with ScAl₃ ending in Al₂, ScAl at 2.0 Å, which ranks 0.16 J/m² behind: electron barrier 1.89 eV, hole barrier 2.97 eV, dipole +1.97 eV and work of separation 0.60 J/m², with a bare work function of 4.41 eV for ScAl₃ and Al–N nearest across (its joined cell's furthest atom, of N, moved 0.71 Å)"], "bonding": "shortest distance across 2.22 Å (Sc–N, the film's atom first); contacts within 1.17 times their covalent radii and 0.7 Å of both atoms' shortest: Sc–N 5.1 per nm² at 2.22–2.44 Å, Al–Ca 3.0 per nm² at 3.12–3.47 Å, Sc–Ca 1.0 per nm² at 3.55 Å", "structure": {"cell_A": [[-7.334, 5.379, 0.0], [-3.667, -10.758, 0.0], [0.0, 0.0, 44.8]], "symbols": "N Ca C N N Ca C N N Ca C N N Ca C N N Ca C N N Ca C N N Ca C N N Ca C N N Ca C N N Ca C N N Ca C N N Ca C N N Ca C N N Ca C N N Ca C N N Ca C N N Ca C N N Ca C N N Ca C N N Ca C N N Ca C N N Ca C N N Ca C N N Ca C N N Ca C N N Ca C N N Ca C N N Ca C N N Ca C N N Ca C N N Ca C N N Ca C N N Ca C N N Ca C N N Ca C N Al Al Sc Al Al Al Sc Al Al Al Sc Al Al Al Sc Al Al Al Sc Al Al Al Sc Al Al Al Sc Al Al Al Sc Al Al Al Sc Al Al Al Sc Al Al Al Sc Al Al Al Sc Al Al Al Sc Al Al Al Sc Al Al Al Sc Al Al Al Sc Al Al Al Sc Al Al Al Sc Al", "substrate_atoms": 140, "positions_from_the_learned_potential_A": [[-5.5, -3.7, 6.75], [-7.33, -2.23, 7.19], [-5.5, -4.86, 7.12], [-5.5, -0.65, 7.51], [-7.33, -2.41, 9.59], [-5.5, -0.86, 10.01], [-7.33, -3.55, 10.05], [-3.67, -4.68, 10.51], [-5.5, -1.18, 12.47], [-7.33, -5.0, 12.96], [-5.5, -2.31, 12.96], [-5.5, -3.44, 13.44], [-7.33, -5.31, 15.39], [-5.5, -3.75, 15.88], [-7.33, -1.06, 15.88], [-3.67, -2.19, 16.36], [-5.5, -4.06, 18.31], [-7.33, -2.5, 18.8], [-5.5, -5.19, 18.8], [-5.5, -0.94, 19.28], [-7.33, -2.73, 21.28], [-5.49, -1.2, 21.72], [-7.37, -3.88, 21.69], [-3.59, -5.01, 22.39], [-5.48, -1.54, 24.27], [-7.53, -5.16, 24.45], [-5.7, -2.6, 24.84], [-5.9, -3.69, 25.4], [-5.5, 1.68, 6.75], [-7.33, 3.15, 7.19], [-5.5, 0.52, 7.12], [-9.16, -6.03, 7.51], [-7.33, 2.97, 9.59], [-9.17, -6.23, 10.01], [-7.33, 1.83, 10.05], [-3.67, 0.7, 10.51], [-9.17, -6.56, 12.47], [-7.33, 0.38, 12.96], [-5.5, 3.07, 12.96], [-5.5, 1.94, 13.44], [-7.33, 0.07, 15.39], [-5.5, 1.63, 15.88], [-7.33, 4.32, 15.88], [-7.33, -7.57, 16.36], [-5.5, 1.32, 18.31], [-7.33, 2.88, 18.8], [-5.5, 0.19, 18.8], [-9.17, -6.32, 19.28], [-7.34, 2.57, 21.31], [-9.2, -6.6, 21.63], [-7.35, 1.47, 21.85], [-3.66, 0.37, 22.3], [-5.63, 3.94, 24.51], [-7.1, 0.27, 24.78], [-5.4, 2.82, 24.95], [-5.17, 1.68, 25.36], [-1.83, -3.7, 6.75], [-3.66, -2.23, 7.19], [-1.83, -4.86, 7.12], [-1.83, -0.65, 7.51], [-3.67, -2.41, 9.59], [-1.83, -0.86, 10.01], [-3.67, -3.55, 10.05], [-7.33, 0.7, 10.51], [-1.83, -1.18, 12.47], [-3.67, -5.0, 12.96], [-1.83, -2.31, 12.96], [-1.83, -3.44, 13.44], [-3.67, -5.31, 15.39], [-1.83, -3.75, 15.88], [-3.67, -1.06, 15.88], [-7.33, 3.19, 16.36], [-1.83, -4.06, 18.31], [-3.67, -2.5, 18.8], [-1.83, -5.19, 18.8], [-1.83, -0.94, 19.28], [-3.66, -2.79, 21.34], [-1.82, -1.18, 21.66], [-3.62, -3.89, 21.86], [-7.36, 0.37, 22.41], [-1.64, -1.33, 24.12], [-3.81, -5.13, 24.82], [-2.07, -2.27, 24.77], [-2.54, -3.2, 25.42], [-5.5, -9.08, 6.75], [-7.33, -7.61, 7.19], [-1.83, 0.52, 7.12], [-5.5, -6.03, 7.51], [-7.33, -7.79, 9.59], [-5.5, -6.23, 10.01], [-3.67, 1.83, 10.05], [-3.67, -10.06, 10.51], [-5.5, -6.56, 12.47], [-3.67, 0.38, 12.96], [-5.5, -7.69, 12.96], [-5.5, -8.82, 13.44], [-3.67, 0.07, 15.39], [-5.5, -9.13, 15.88], [-7.33, -6.44, 15.88], [-3.67, -7.57, 16.36], [-1.83, 1.32, 18.31], [-7.33, -7.88, 18.8], [-1.83, 0.19, 18.8], [-5.5, -6.32, 19.28], [-3.67, 2.62, 21.33], [-5.49, -6.52, 21.66], [-3.67, 1.5, 21.81], [-3.66, -10.39, 22.14], [-5.63, -6.64, 24.11], [-3.51, 0.11, 24.66], [-5.47, -7.7, 24.7], [-5.29, -8.77, 25.29], [-9.17, -3.7, 6.75], [-3.66, -7.61, 7.19], [-9.16, -4.86, 7.12], [-9.16, -0.65, 7.51], [-3.67, -7.79, 9.59], [-9.17, -0.86, 10.01], [-3.67, -8.93, 10.05], [-7.33, -4.68, 10.51], [-9.17, -1.18, 12.47], [-3.67, -10.38, 12.96], [-9.17, -2.31, 12.96], [-9.17, -3.44, 13.44], [-3.67, -10.69, 15.39], [-9.17, -3.75, 15.88], [-3.67, -6.44, 15.88], [-7.33, -2.19, 16.36], [-9.17, -4.06, 18.31], [-3.67, -7.88, 18.8], [-9.17, -5.19, 18.8], [-9.17, -0.94, 19.28], [-3.67, -8.1, 21.28], [-9.16, -1.2, 21.66], [-3.66, -9.24, 21.7], [-7.39, -5.03, 22.1], [-8.98, -1.1, 25.34], [-3.63, -10.36, 24.52], [-9.07, -2.24, 24.83], [-9.17, -3.32, 24.28], [-3.94, -9.85, 38.05], [-1.19, -1.78, 38.04], [-6.69, 4.49, 35.93], [-2.11, 0.01, 35.99], [-3.94, -9.85, 33.9], [-1.19, -1.78, 33.9], [-6.7, 4.49, 31.84], [-2.11, 0.0, 31.84], [-3.96, -9.86, 29.75], [-1.24, -1.81, 29.78], [-6.68, 4.43, 27.78], [-2.16, -0.09, 27.87], [-2.11, -4.47, 38.05], [-3.02, -7.16, 38.04], [-8.53, -0.89, 35.93], [-3.94, -5.37, 35.99], [-2.11, -4.47, 33.9], [-3.02, -7.16, 33.9], [-8.53, -0.91, 31.86], [-3.94, -5.38, 31.83], [-2.12, -4.51, 29.77], [-3.04, -7.24, 29.74], [-8.62, -0.94, 27.56], [-3.97, -5.47, 27.99], [-3.94, -0.89, 38.05], [-4.86, -3.57, 38.04], [-3.03, -2.68, 35.93], [-5.77, -1.78, 35.99], [-3.94, -0.89, 33.9], [-4.86, -3.57, 33.9], [-3.04, -2.69, 31.86], [-5.77, -1.76, 31.84], [-3.95, -0.86, 29.75], [-4.84, -3.53, 29.75], [-3.0, -2.81, 27.53], [-5.76, -1.59, 27.87], [-5.77, 2.7, 38.05], [-6.69, 0.01, 38.04], [-4.86, 0.91, 35.93], [-7.61, 1.8, 35.99], [-5.77, 2.7, 33.9], [-6.69, 0.01, 33.9], [-4.84, 0.93, 31.86], [-7.61, 1.79, 31.86], [-5.75, 2.72, 29.8], [-6.69, 0.02, 29.8], [-4.89, 1.11, 27.6], [-7.62, 1.75, 27.95], [-5.77, -6.26, 38.05], [-3.02, 1.81, 38.04], [-4.86, -8.06, 35.93], [-7.61, -7.16, 35.99], [-5.77, -6.27, 33.9], [-3.02, 1.8, 33.9], [-4.86, -8.08, 31.85], [-7.6, -7.14, 31.86], [-5.78, -6.26, 29.76], [-3.01, 1.83, 29.73], [-4.91, -8.22, 27.46], [-7.54, -7.0, 27.87], [-7.61, -2.68, 38.05], [-8.52, -5.37, 38.04], [-6.69, -4.47, 35.93], [-9.44, -3.58, 35.99], [-7.61, -2.68, 33.9], [-8.52, -5.37, 33.9], [-6.68, -4.44, 31.85], [-9.44, -3.59, 31.85], [-7.6, -2.66, 29.72], [-8.49, -5.33, 29.77], [-6.52, -4.3, 27.54], [-9.43, -3.69, 27.83]], "relaxed_positions_A": [[-5.5, -3.7, 6.75], [-7.33, -2.23, 7.19], [-5.5, -4.86, 7.12], [-5.5, -0.65, 7.51], [-7.33, -2.41, 9.59], [-5.5, -0.86, 10.01], [-7.33, -3.55, 10.05], [-3.67, -4.68, 10.51], [-5.5, -1.18, 12.47], [-7.33, -5.0, 12.96], [-5.5, -2.31, 12.96], [-5.5, -3.44, 13.44], [-7.33, -5.31, 15.39], [-5.5, -3.75, 15.88], [-7.33, -1.06, 15.88], [-3.67, -2.19, 16.36], [-5.5, -4.06, 18.31], [-7.33, -2.5, 18.8], [-5.5, -5.19, 18.8], [-5.5, -0.94, 19.28], [-7.3, -2.76, 21.21], [-5.48, -1.23, 21.75], [-7.35, -3.92, 21.62], [-3.57, -5.04, 22.3], [-5.49, -1.55, 24.17], [-7.54, -5.16, 24.44], [-5.72, -2.62, 24.72], [-5.92, -3.69, 25.3], [-5.5, 1.68, 6.75], [-7.33, 3.15, 7.19], [-5.5, 0.52, 7.12], [-9.16, -6.03, 7.51], [-7.33, 2.97, 9.59], [-9.17, -6.23, 10.01], [-7.33, 1.83, 10.05], [-3.67, 0.7, 10.51], [-9.17, -6.56, 12.47], [-7.33, 0.38, 12.96], [-5.5, 3.07, 12.96], [-5.5, 1.94, 13.44], [-7.33, 0.07, 15.39], [-5.5, 1.63, 15.88], [-7.33, 4.32, 15.88], [-7.33, -7.57, 16.36], [-5.5, 1.32, 18.31], [-7.33, 2.88, 18.8], [-5.5, 0.19, 18.8], [-9.17, -6.32, 19.28], [-7.34, 2.51, 21.22], [-9.19, -6.67, 21.7], [-7.35, 1.42, 21.77], [-3.64, 0.33, 22.24], [-5.57, 3.89, 24.2], [-7.05, 0.26, 24.76], [-5.35, 2.79, 24.69], [-5.15, 1.68, 25.18], [-1.83, -3.7, 6.75], [-3.66, -2.23, 7.19], [-1.83, -4.86, 7.12], [-1.83, -0.65, 7.51], [-3.67, -2.41, 9.59], [-1.83, -0.86, 10.01], [-3.67, -3.55, 10.05], [-7.33, 0.7, 10.51], [-1.83, -1.18, 12.47], [-3.67, -5.0, 12.96], [-1.83, -2.31, 12.96], [-1.83, -3.44, 13.44], [-3.67, -5.31, 15.39], [-1.83, -3.75, 15.88], [-3.67, -1.06, 15.88], [-7.33, 3.19, 16.36], [-1.83, -4.06, 18.31], [-3.67, -2.5, 18.8], [-1.83, -5.19, 18.8], [-1.83, -0.94, 19.28], [-3.65, -2.82, 21.26], [-1.81, -1.23, 21.69], [-3.6, -3.93, 21.78], [-7.36, 0.32, 22.33], [-1.57, -1.33, 24.06], [-3.84, -5.1, 24.8], [-2.1, -2.24, 24.69], [-2.68, -3.1, 25.33], [-5.5, -9.08, 6.75], [-7.33, -7.61, 7.19], [-1.83, 0.52, 7.12], [-5.5, -6.03, 7.51], [-7.33, -7.79, 9.59], [-5.5, -6.23, 10.01], [-3.67, 1.83, 10.05], [-3.67, -10.06, 10.51], [-5.5, -6.56, 12.47], [-3.67, 0.38, 12.96], [-5.5, -7.69, 12.96], [-5.5, -8.82, 13.44], [-3.67, 0.07, 15.39], [-5.5, -9.13, 15.88], [-7.33, -6.44, 15.88], [-3.67, -7.57, 16.36], [-1.83, 1.32, 18.31], [-7.33, -7.88, 18.8], [-1.83, 0.19, 18.8], [-5.5, -6.32, 19.28], [-3.64, 2.58, 21.24], [-5.49, -6.55, 21.68], [-3.64, 1.46, 21.74], [-3.64, -10.43, 22.05], [-5.63, -6.63, 24.05], [-3.46, 0.1, 24.68], [-5.47, -7.72, 24.59], [-5.3, -8.8, 25.14], [-9.17, -3.7, 6.75], [-3.66, -7.61, 7.19], [-9.16, -4.86, 7.12], [-9.16, -0.65, 7.51], [-3.67, -7.79, 9.59], [-9.17, -0.86, 10.01], [-3.67, -8.93, 10.05], [-7.33, -4.68, 10.51], [-9.17, -1.18, 12.47], [-3.67, -10.38, 12.96], [-9.17, -2.31, 12.96], [-9.17, -3.44, 13.44], [-3.67, -10.69, 15.39], [-9.17, -3.75, 15.88], [-3.67, -6.44, 15.88], [-7.33, -2.19, 16.36], [-9.17, -4.06, 18.31], [-3.67, -7.88, 18.8], [-9.17, -5.19, 18.8], [-9.17, -0.94, 19.28], [-3.68, -8.12, 21.22], [-9.15, -1.31, 21.79], [-3.66, -9.28, 21.62], [-7.38, -5.07, 22.03], [-9.0, -1.06, 25.19], [-3.59, -10.35, 24.5], [-9.08, -2.18, 24.63], [-9.17, -3.23, 24.04], [-3.97, -9.83, 37.98], [-1.22, -1.76, 37.98], [-6.72, 4.51, 35.87], [-2.14, 0.03, 35.93], [-3.97, -9.84, 33.83], [-1.22, -1.76, 33.83], [-6.73, 4.5, 31.76], [-2.15, 0.02, 31.78], [-3.99, -9.84, 29.68], [-1.27, -1.79, 29.71], [-6.72, 4.45, 27.74], [-2.17, -0.05, 27.78], [-2.14, -4.45, 37.98], [-3.06, -7.14, 37.98], [-8.56, -0.87, 35.87], [-3.97, -5.35, 35.93], [-2.14, -4.46, 33.83], [-3.06, -7.14, 33.83], [-8.56, -0.88, 31.78], [-3.98, -5.36, 31.77], [-2.14, -4.49, 29.69], [-3.07, -7.21, 29.67], [-8.64, -0.92, 27.48], [-4.0, -5.44, 27.89], [-3.97, -0.87, 37.98], [-4.89, -3.56, 37.98], [-3.06, -2.66, 35.87], [-5.81, -1.77, 35.93], [-3.97, -0.87, 33.83], [-4.89, -3.56, 33.83], [-3.07, -2.67, 31.78], [-5.8, -1.74, 31.78], [-3.99, -0.84, 29.69], [-4.88, -3.52, 29.68], [-3.05, -2.74, 27.49], [-5.79, -1.59, 27.78], [-5.81, 2.72, 37.98], [-6.72, 0.03, 37.98], [-4.89, 0.92, 35.87], [-7.64, 1.82, 35.93], [-5.81, 2.71, 33.83], [-6.72, 0.03, 33.83], [-4.88, 0.95, 31.79], [-7.64, 1.81, 31.8], [-5.78, 2.72, 29.72], [-6.72, 0.04, 29.72], [-4.94, 1.08, 27.54], [-7.66, 1.76, 27.83], [-5.81, -6.25, 37.98], [-3.06, 1.82, 37.98], [-4.89, -8.04, 35.87], [-7.64, -7.15, 35.93], [-5.81, -6.25, 33.83], [-3.06, 1.82, 33.83], [-4.89, -8.05, 31.78], [-7.63, -7.13, 31.8], [-5.81, -6.25, 29.69], [-3.04, 1.84, 29.66], [-4.92, -8.16, 27.4], [-7.59, -6.99, 27.75], [-7.64, -2.66, 37.98], [-8.56, -5.35, 37.98], [-6.72, -4.46, 35.87], [-9.47, -3.56, 35.93], [-7.64, -2.66, 33.83], [-8.56, -5.35, 33.83], [-6.72, -4.43, 31.77], [-9.47, -3.57, 31.78], [-7.63, -2.64, 29.66], [-8.52, -5.33, 29.71], [-6.59, -4.31, 27.51], [-9.47, -3.68, 27.72]], "largest_force_eV_per_A": 0.067}, "notes_on_the_results": {"warnings": ["The joined cell has rearranged, moving an atom of N in CaCN₂ by 1.2 Å, and another search could end elsewhere."]}, "run_times": ["structure search with the learned potential PET-MAD and D3 (212 atoms): 1,138 s on 16 vCPUs (AMD EPYC).", "r²SCAN+rVV10 potentials and edges of a bulk crystal in our DFT code (4 atoms): 5 s on 16 vCPUs (AMD EPYC).", "HSE06 band edges of a bulk crystal in our DFT code (4 atoms): 8 s on 16 vCPUs (Intel Xeon).", "r²SCAN+rVV10 relaxation of a slab in our DFT code, 5 runs (72 to 212 atoms): 36 to 1,127 s each on 16 vCPUs (AMD EPYC, Intel Xeon).", "r²SCAN+rVV10 single point of a slab in our DFT code, 5 runs (72 to 212 atoms): 19 to 729 s each on 16 vCPUs (AMD EPYC, Intel Xeon)."]}